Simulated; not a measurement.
{"material": "I4₁/amd Sn(100) on Pnma SrTa₂O₆(100)", "family": "metals on semiconductors and insulators", "design": {"substrate": "SrTa2O6", "film": "Sn", "fit": 1}, "method": "One abrupt interface between two stoichiometric slabs in vacuum, at 0 K, with the film strained to the substrate. Indices are on the axes of each space group's standard setting. Each crystal was relaxed beforehand in r²SCAN+rVV10 in VASP. The learned potential PET-MAD ranked its faces and endings, and with D3 chose the arrangement, and but for magnetic metals and some other magnets set the film's thinning and inner displacements and each slab's far face, which DFT holds as they are. r²SCAN+rVV10 in our DFT code (PAW, 480 eV, dipole correction) relaxed up to 6 Å on each side of the interface, and the same atoms of each slab alone, for up to three pairs of endings. The values are those of the pair with the highest work of separation less the cost of its two cuts, which is the potential's less what the bare slabs gain in DFT. Band edges are those of the unstrained bulk crystals in HSE06, plus any spin–orbit shift from r²SCAN in VASP, lined up by the atoms' potentials in each slab's middle, and followed to the interface along any field there.", "check_against_measurements": {"summary": "The barriers were compared with published measurements on 249 pairs, whatever face was measured and with a pair's two barriers related by its measured gap, and were 0.45 eV off for electrons and 0.53 for holes (root mean square), with the largest misses on wide gaps. Their differences between two substrates under one metal beat predicting none, though for electrons only narrowly without the gaps of over 5 eV, but those between two metals on one substrate didn't: they were 0.44 eV off against 0.38, though 70% of those measured at 0.2 eV or more had the right sign. The works were compared with those of 62 pairs, mostly from liquid drops on ceramics or glass and then raised by 28% (the median by which the solid metals' calculated surface energies exceed their liquids' measured surface tensions), and were 0.76 J/m² too high on average, most of all on nitrides, SiC and diamond, and their differences were worse than predicting none (1.04 against 0.54 J/m²). The dipole is unchecked. Where two metals' barriers were calculated to differ by 0.65 eV or more, the measured difference was typically a third of that, so a ranking of metals is the calculation's, and may not hold in real contacts. The 25 electron barriers that were calculated at 0.6 eV or less, with 1.5 eV or more for holes, were 0.5 eV too low on average. About a fifth of the library was added after this comparison: most of its magnets, ordered alloys and semimetals, every crystal of over 24 atoms, and those with Pr, Nd or a noble gas. Eleven electron barriers with those metals, seven of them Cr's, were then 0.77 eV off, or 0.43 without Cr on BN, which was 2.2 eV too low. Three more were stopped unfinished.", "properties": {"electron barrier": {"bar": "missed, with an error in a change of substrate of 0.63 eV, against a bar of 0.40 and 1.31 for predicting no change", "least_change_taken_as_resolved": "0.65 eV"}, "hole barrier": {"bar": "missed, with an error in a change of substrate of 0.80 eV, against a bar of 0.40 and 1.71 for predicting no change", "least_change_taken_as_resolved": "0.8 eV"}}, "failed": {"a barrier's change between two metals on one substrate": "an error of 0.44 eV, against a bar of 0.40 and 0.38 for predicting no change", "work of separation": "an error in a change of 1.04 J/m², against a bar of 0.45 and 0.54 for predicting no change"}}, "known_limit": "Against measurements of liquid metals on crystals with a gap, this method's works of separation did worse than predicting no change. They are those of ideal, clean faces, and can be many times the measured ones, above all on diamond, SiC and nitrides.", "warnings": ["Only those faces of SrTa₂O₆ that have small cells were tried, so it may have one of lower energy.", "Nothing tests how far the two crystals would react in time, or whether this interface could be grown. Other faces, endings or oxygen contents can give very different values."], "caution": "Some of these results are doubtful; see the notes after them.", "substrate": {"formula": "SrTa2O6", "space_group": "Pnma", "lattice_lengths_A": [11.004, 7.622, 5.608], "face": "(100)", "cells_in_the_ending": 1, "outer_planes_before_relaxing": "SrO₂, Ta₂O₂ at 1.3 Å, O₂ at 2.1 Å, O₂ at 2.9 Å", "on_the_relaxed_bare_face": "each element's outermost atom lies at a depth of 0.0 Å for O, 0.4 Å for Sr and 1.6 Å for Ta", "hse06_gap_eV": 4.8, "r2scan_rvv10_gap_without_spin_orbit_coupling_eV": 3.81, "spin_orbit_coupling_included": true, "bare_ionisation_energy_eV": 7.82, "bare_electron_affinity_eV": 3.02}, "film": {"formula": "Sn", "space_group": "I4_1/amd", "lattice_lengths_A": [5.836, 5.836, 3.185], "face": "(100)", "cells_in_the_ending": 1, "outer_planes_before_relaxing": "Sn₂, Sn₂ at 2.9 Å", "note": "The lattice lengths are the unstrained crystal's, and the bare levels the strained film's.", "bare_work_function_eV": 4.03}, "fit": "5 cells of Sn(100) on 2 of SrTa₂O₆(100), with [010] along [001], in 85.5 Å² and 184 atoms; the film is strained by −3.9% and −4.3% in the plane and +2.7% along its normal", "values": {"electron_barrier_eV": 0.09, "hole_barrier_eV": 4.71, "work_of_separation_J_per_m2": 0.57, "shortest_distance_across_A": 2.18, "interface_dipole_eV": 0.93}, "standard_errors": {"electron_barrier_eV": 0.2, "hole_barrier_eV": 0.2, "interface_dipole_eV": 0.2}, "definitions": {"electron_barrier_eV": "The substrate's conduction edge less the Fermi level.", "hole_barrier_eV": "The Fermi level less the substrate's valence edge.", "work_of_separation_J_per_m2": "The energy to part the interface into two relaxed slabs, with the film still strained.", "shortest_distance_across_A": "The shortest distance between an atom of the substrate and one of the film.", "interface_dipole_eV": "How far joining raises the film's levels against the substrate's, from where a common vacuum level puts them.", "standard_errors": "Rough allowances for tied endings, a field in a slab, charge in r²SCAN's bands or a semimetal's gap on the k-mesh. They aren't statistical, and leave out the method's own error."}, "search": ["the learned potential PET-MAD, with D3's dispersion, relaxed 32 placings, and has a work of separation of 0.60 J/m² for this one", "SrTa₂O₆ ends, before relaxing and in one cell of its face, in SrO₂, Ta₂O₂ at 1.3 Å, O₂ at 2.1 Å, O₂ at 2.9 Å", "Sn ends, before relaxing and in one cell of its face, in Sn₂, Sn₂ at 2.9 Å"], "other_endings": [], "bonding": "shortest distance across 2.18 Å (Sn–O, the film's atom first); contacts within 1.17 times their covalent radii and 0.7 Å of both atoms' shortest: Sn–O 4.7 per nm² at 2.18–2.28 Å, Sn–Sr 5.8 per nm² at 3.28–3.83 Å", "structure": {"cell_A": [[5.608, 0.0, 0.0], [0.0, 15.244, 0.0], [0.0, 0.0, 48.0]], "symbols": "O O Sr O Ta Ta O O O O O O Ta Ta O Sr O O O O Sr O Ta Ta O O O O O O Ta Ta O Sr O O O O Sr O Ta Ta O O O O O O Ta Ta O Sr O O O O Sr O Ta Ta O O O O O O Ta Ta O Sr O O O O Sr O Ta Ta O O O O O O Ta Ta O Sr O O O O Sr O Ta Ta O O O O O O Ta Ta O Sr O O O O Sr O Ta Ta O O O O O O Ta Ta O Sr O O O O Sr O Ta Ta O O O O O O Ta Ta O Sr O O Sn Sn Sn Sn Sn Sn Sn Sn Sn Sn Sn Sn Sn Sn Sn Sn Sn Sn Sn Sn Sn Sn Sn Sn Sn Sn Sn Sn Sn Sn Sn Sn Sn Sn Sn Sn Sn Sn Sn Sn", "substrate_atoms": 144, "positions_from_the_learned_potential_A": [[3.25, 7.79, 7.43], [3.26, 3.65, 7.44], [4.84, 1.91, 7.83], [1.99, 5.72, 8.88], [2.43, 7.59, 9.02], [2.44, 3.85, 9.03], [2.75, 1.91, 9.39], [0.53, 3.45, 9.41], [0.52, 0.36, 9.41], [3.59, 4.26, 10.5], [3.59, 7.18, 10.5], [0.25, 5.72, 11.16], [5.37, 0.01, 11.16], [5.37, 3.79, 11.16], [4.87, 1.91, 11.33], [2.58, 5.72, 12.36], [1.22, 0.27, 12.46], [1.22, 3.55, 12.46], [4.38, 7.36, 13.0], [4.38, 4.08, 13.0], [3.02, 1.91, 13.17], [0.79, 5.72, 14.16], [0.21, 7.59, 14.3], [0.21, 3.84, 14.3], [5.43, 1.91, 14.35], [2.02, 3.43, 15.07], [2.02, 0.38, 15.07], [4.83, 4.19, 15.89], [4.83, 7.24, 15.89], [2.62, 5.72, 16.62], [3.02, 0.03, 16.67], [3.02, 3.78, 16.67], [3.59, 1.91, 16.81], [0.21, 5.72, 17.8], [1.58, 0.26, 17.97], [1.58, 3.55, 17.97], [4.03, 7.36, 18.5], [4.03, 4.08, 18.5], [5.39, 1.91, 18.67], [2.01, 5.72, 19.66], [2.59, 7.59, 19.8], [2.59, 3.84, 19.8], [2.99, 1.91, 19.85], [0.78, 3.43, 20.58], [0.78, 0.38, 20.58], [3.59, 4.19, 21.4], [3.59, 7.24, 21.4], [0.18, 5.72, 22.12], [5.4, 0.03, 22.17], [5.4, 3.78, 22.17], [4.82, 1.91, 22.31], [2.59, 5.72, 23.3], [1.22, 0.26, 23.47], [1.22, 3.55, 23.47], [4.38, 7.35, 24.05], [4.38, 4.08, 24.06], [3.0, 1.91, 24.05], [0.8, 5.71, 25.21], [0.21, 7.6, 25.29], [0.2, 3.84, 25.3], [5.47, 1.91, 25.35], [2.09, 3.44, 26.03], [2.09, 0.37, 26.03], [4.95, 4.15, 27.01], [4.98, 7.3, 26.99], [2.91, 5.76, 27.66], [3.08, 0.08, 27.56], [3.08, 3.74, 27.56], [3.62, 1.91, 27.84], [0.49, 5.77, 28.66], [1.89, 0.07, 29.0], [1.88, 3.73, 28.98], [3.25, 0.17, 7.43], [3.26, 11.27, 7.44], [4.84, 9.53, 7.83], [1.99, 13.34, 8.88], [2.43, 15.21, 9.02], [2.44, 11.47, 9.03], [2.75, 9.53, 9.39], [0.53, 11.08, 9.41], [0.52, 7.98, 9.41], [3.59, 11.88, 10.5], [3.59, 14.81, 10.5], [0.25, 13.34, 11.16], [5.37, 7.63, 11.16], [5.37, 11.42, 11.16], [4.87, 9.53, 11.33], [2.58, 13.34, 12.36], [1.22, 7.89, 12.46], [1.22, 11.17, 12.46], [4.38, 14.98, 13.0], [4.38, 11.7, 13.0], [3.02, 9.53, 13.17], [0.79, 13.34, 14.16], [0.21, 15.21, 14.3], [0.21, 11.46, 14.3], [5.43, 9.53, 14.35], [2.02, 11.05, 15.07], [2.02, 8.01, 15.07], [4.83, 11.82, 15.89], [4.83, 14.86, 15.89], [2.62, 13.34, 16.62], [3.02, 7.65, 16.67], [3.02, 11.4, 16.67], [3.59, 9.53, 16.81], [0.21, 13.34, 17.8], [1.58, 7.89, 17.97], [1.58, 11.17, 17.97], [4.03, 14.98, 18.5], [4.03, 11.7, 18.5], [5.39, 9.53, 18.67], [2.01, 13.34, 19.66], [2.59, 15.21, 19.8], [2.59, 11.46, 19.8], [2.99, 9.53, 19.85], [0.78, 11.05, 20.58], [0.78, 8.01, 20.58], [3.59, 11.82, 21.4], [3.59, 14.86, 21.4], [0.18, 13.34, 22.12], [5.4, 7.65, 22.17], [5.4, 11.4, 22.17], [4.82, 9.53, 22.31], [2.59, 13.34, 23.3], [1.22, 7.89, 23.47], [1.22, 11.17, 23.47], [4.38, 14.97, 24.06], [4.38, 11.71, 24.05], [3.01, 9.53, 24.02], [0.8, 13.34, 25.21], [0.2, 15.22, 25.3], [0.22, 11.46, 25.29], [5.47, 9.53, 25.33], [2.12, 11.03, 25.98], [2.12, 8.01, 25.98], [4.98, 11.75, 26.99], [4.95, 14.9, 27.01], [2.9, 13.3, 27.64], [3.09, 7.72, 27.53], [3.09, 11.34, 27.52], [3.71, 9.53, 27.82], [0.5, 13.28, 28.66], [1.83, 7.92, 28.91], [1.84, 11.14, 28.92], [4.55, 3.64, 40.56], [1.74, 1.76, 40.57], [1.75, 2.06, 37.58], [4.55, 3.33, 37.57], [4.57, 3.52, 34.48], [1.77, 1.86, 34.48], [1.83, 3.36, 31.14], [4.62, 3.47, 31.57], [4.55, 6.69, 40.56], [1.74, 4.81, 40.57], [1.75, 5.11, 37.58], [4.55, 6.38, 37.57], [4.53, 6.57, 34.5], [1.75, 4.82, 34.65], [1.65, 6.31, 32.14], [4.43, 6.57, 31.42], [4.55, 9.74, 40.56], [1.74, 7.86, 40.57], [1.75, 8.16, 37.58], [4.55, 9.43, 37.57], [4.54, 9.61, 34.44], [1.73, 7.99, 34.63], [1.7, 9.53, 30.38], [4.5, 9.55, 31.48], [4.55, 12.79, 40.56], [1.74, 10.91, 40.57], [1.75, 11.21, 37.58], [4.55, 12.48, 37.57], [4.53, 12.65, 34.5], [1.73, 10.96, 34.62], [1.64, 12.66, 32.15], [4.42, 12.54, 31.41], [4.55, 0.6, 40.56], [1.74, 13.96, 40.57], [1.75, 14.26, 37.58], [4.55, 0.28, 37.57], [4.57, 0.46, 34.49], [1.75, 14.13, 34.66], [1.83, 0.42, 31.17], [4.63, 0.38, 31.58]], "relaxed_positions_A": [[3.25, 7.79, 7.43], [3.26, 3.65, 7.44], [4.84, 1.91, 7.83], [1.99, 5.72, 8.88], [2.43, 7.59, 9.02], [2.44, 3.85, 9.03], [2.75, 1.91, 9.39], [0.53, 3.45, 9.41], [0.52, 0.36, 9.41], [3.59, 4.26, 10.5], [3.59, 7.18, 10.5], [0.25, 5.72, 11.16], [5.37, 0.01, 11.16], [5.37, 3.79, 11.16], [4.87, 1.91, 11.33], [2.58, 5.72, 12.36], [1.22, 0.27, 12.46], [1.22, 3.55, 12.46], [4.38, 7.36, 13.0], [4.38, 4.08, 13.0], [3.02, 1.91, 13.17], [0.79, 5.72, 14.16], [0.21, 7.59, 14.3], [0.21, 3.84, 14.3], [5.43, 1.91, 14.35], [2.02, 3.43, 15.07], [2.02, 0.38, 15.07], [4.83, 4.19, 15.89], [4.83, 7.24, 15.89], [2.62, 5.72, 16.62], [3.02, 0.03, 16.67], [3.02, 3.78, 16.67], [3.59, 1.91, 16.81], [0.21, 5.72, 17.8], [1.58, 0.26, 17.97], [1.58, 3.55, 17.97], [4.03, 7.36, 18.5], [4.03, 4.08, 18.5], [5.39, 1.91, 18.67], [2.01, 5.72, 19.66], [2.59, 7.59, 19.8], [2.59, 3.84, 19.8], [2.99, 1.91, 19.85], [0.78, 3.43, 20.58], [0.78, 0.38, 20.58], [3.59, 4.19, 21.4], [3.59, 7.24, 21.4], [0.18, 5.72, 22.12], [5.4, 0.03, 22.17], [5.4, 3.78, 22.17], [4.82, 1.91, 22.31], [2.59, 5.72, 23.3], [1.22, 0.26, 23.47], [1.22, 3.55, 23.47], [4.39, 7.35, 24.03], [4.39, 4.09, 24.03], [3.02, 1.91, 24.11], [0.81, 5.72, 25.2], [0.22, 7.6, 25.3], [0.2, 3.84, 25.32], [5.45, 1.9, 25.35], [2.08, 3.45, 26.04], [2.08, 0.37, 26.04], [4.93, 4.17, 26.97], [4.95, 7.29, 26.96], [2.87, 5.76, 27.7], [3.05, 0.08, 27.6], [3.04, 3.72, 27.62], [3.63, 1.9, 27.84], [0.48, 5.76, 28.66], [1.81, 0.1, 28.96], [1.78, 3.69, 28.95], [3.25, 0.17, 7.43], [3.26, 11.27, 7.44], [4.84, 9.53, 7.83], [1.99, 13.34, 8.88], [2.43, 15.21, 9.02], [2.44, 11.47, 9.03], [2.75, 9.53, 9.39], [0.53, 11.08, 9.41], [0.52, 7.98, 9.41], [3.59, 11.88, 10.5], [3.59, 14.81, 10.5], [0.25, 13.34, 11.16], [5.37, 7.63, 11.16], [5.37, 11.42, 11.16], [4.87, 9.53, 11.33], [2.58, 13.34, 12.36], [1.22, 7.89, 12.46], [1.22, 11.17, 12.46], [4.38, 14.98, 13.0], [4.38, 11.7, 13.0], [3.02, 9.53, 13.17], [0.79, 13.34, 14.16], [0.21, 15.21, 14.3], [0.21, 11.46, 14.3], [5.43, 9.53, 14.35], [2.02, 11.05, 15.07], [2.02, 8.01, 15.07], [4.83, 11.82, 15.89], [4.83, 14.86, 15.89], [2.62, 13.34, 16.62], [3.02, 7.65, 16.67], [3.02, 11.4, 16.67], [3.59, 9.53, 16.81], [0.21, 13.34, 17.8], [1.58, 7.89, 17.97], [1.58, 11.17, 17.97], [4.03, 14.98, 18.5], [4.03, 11.7, 18.5], [5.39, 9.53, 18.67], [2.01, 13.34, 19.66], [2.59, 15.21, 19.8], [2.59, 11.46, 19.8], [2.99, 9.53, 19.85], [0.78, 11.05, 20.58], [0.78, 8.01, 20.58], [3.59, 11.82, 21.4], [3.59, 14.86, 21.4], [0.18, 13.34, 22.12], [5.4, 7.65, 22.17], [5.4, 11.4, 22.17], [4.82, 9.53, 22.31], [2.59, 13.34, 23.3], [1.22, 7.89, 23.47], [1.22, 11.17, 23.47], [4.39, 14.97, 24.03], [4.39, 11.71, 24.03], [3.03, 9.53, 24.09], [0.81, 13.34, 25.2], [0.21, 15.21, 25.31], [0.23, 11.45, 25.3], [5.46, 9.53, 25.33], [2.11, 11.05, 26.01], [2.11, 8.0, 26.01], [4.96, 11.76, 26.96], [4.93, 14.88, 26.98], [2.87, 13.29, 27.67], [3.06, 7.72, 27.58], [3.07, 11.33, 27.58], [3.72, 9.52, 27.83], [0.5, 13.28, 28.64], [1.76, 7.97, 28.9], [1.76, 11.09, 28.9], [4.43, 3.66, 40.42], [1.63, 1.78, 40.43], [1.64, 2.08, 37.44], [4.44, 3.35, 37.43], [4.48, 3.54, 34.28], [1.68, 1.87, 34.31], [1.68, 3.32, 31.2], [4.48, 3.54, 31.33], [4.43, 6.71, 40.42], [1.63, 4.82, 40.43], [1.64, 5.13, 37.44], [4.44, 6.4, 37.43], [4.43, 6.61, 34.33], [1.66, 4.85, 34.53], [1.5, 6.41, 32.07], [4.26, 6.6, 31.27], [4.43, 9.76, 40.42], [1.63, 7.87, 40.43], [1.64, 8.18, 37.44], [4.44, 9.45, 37.43], [4.46, 9.63, 34.37], [1.64, 8.03, 34.49], [1.59, 9.53, 30.42], [4.4, 9.56, 31.41], [4.43, 12.81, 40.42], [1.63, 10.92, 40.43], [1.64, 11.23, 37.44], [4.44, 12.49, 37.43], [4.42, 12.69, 34.29], [1.64, 10.95, 34.48], [1.47, 12.61, 32.06], [4.23, 12.52, 31.22], [4.43, 0.61, 40.42], [1.63, 13.97, 40.43], [1.64, 14.27, 37.44], [4.44, 0.3, 37.43], [4.48, 0.5, 34.34], [1.65, 14.12, 34.53], [1.69, 0.44, 31.2], [4.49, 0.34, 31.4]], "largest_force_eV_per_A": 0.069}, "notes_on_the_results": {"warnings": ["The Fermi level has reached r²SCAN's own conduction band, whose carriers hold it back, so the barriers are less sure. The edges are read just behind the relaxed atoms.", "The joined cell has rearranged, moving an atom of Sn in Sn by 1.6 Å, and another search could end elsewhere.", "In the joined cell, through much of the slab of Sn, some distances between neighbours have changed by about 0.4 Å beyond any strain, so it may no longer have the structure that is named."]}, "run_times": ["structure search with the learned potential PET-MAD and D3 (184 atoms): 731 s on 16 vCPUs (AMD EPYC).", "r²SCAN+rVV10 potentials and edges of a bulk crystal in our DFT code (36 atoms): 10 s on 16 vCPUs (AMD EPYC).", "HSE06 band edges of a bulk crystal in our DFT code (36 atoms): 20 s on 60 vCPUs (AMD EPYC).", "r²SCAN+rVV10 relaxation of a slab in our DFT code, 3 runs (40 to 184 atoms): 134 to 1,587 s each on 16 vCPUs (Intel Xeon).", "r²SCAN+rVV10 single point of a slab in our DFT code, 3 runs (40 to 184 atoms): 44 to 459 s each on 16 vCPUs (AMD EPYC, Intel Xeon)."]}